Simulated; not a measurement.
{"material": "Pm-3m YbHg(110) on F-43m ScPtSb(110)", "family": "metals on semiconductors and insulators", "design": {"substrate": "ScPtSb", "film": "YbHg", "fit": 1}, "method": "One abrupt interface between two stoichiometric slabs in vacuum, at 0 K, with the film strained to the substrate. Indices are on the axes of each space group's standard setting. Each crystal was relaxed beforehand in r²SCAN+rVV10 in VASP. The learned potential PET-MAD ranked its faces and endings, and with D3 chose the arrangement, and but for magnetic metals and some other magnets set the film's thinning and inner displacements and each slab's far face, which DFT holds as they are. r²SCAN+rVV10 in our DFT code (PAW, 480 eV, dipole correction) relaxed up to 6 Å on each side of the interface, and the same atoms of each slab alone, for up to three pairs of endings. The values are those of the pair with the highest work of separation less the cost of its two cuts, which is the potential's less what the bare slabs gain in DFT. Band edges are those of the unstrained bulk crystals in HSE06, plus any spin–orbit shift from r²SCAN in VASP, lined up by the atoms' potentials in each slab's middle, and followed to the interface along any field there.", "check_against_measurements": {"summary": "The barriers were compared with published measurements on 249 pairs, whatever face was measured and with a pair's two barriers related by its measured gap, and were 0.45 eV off for electrons and 0.53 for holes (root mean square), with the largest misses on wide gaps. Their differences between two substrates under one metal beat predicting none, though for electrons only narrowly without the gaps of over 5 eV, but those between two metals on one substrate didn't: they were 0.44 eV off against 0.38, though 70% of those measured at 0.2 eV or more had the right sign. The works were compared with those of 62 pairs, mostly from liquid drops on ceramics or glass and then raised by 28% (the median by which the solid metals' calculated surface energies exceed their liquids' measured surface tensions), and were 0.76 J/m² too high on average, most of all on nitrides, SiC and diamond, and their differences were worse than predicting none (1.04 against 0.54 J/m²). The dipole is unchecked. Where two metals' barriers were calculated to differ by 0.65 eV or more, the measured difference was typically a third of that, so a ranking of metals is the calculation's, and may not hold in real contacts. The 25 electron barriers that were calculated at 0.6 eV or less, with 1.5 eV or more for holes, were 0.5 eV too low on average. About a fifth of the library was added after this comparison: most of its magnets, ordered alloys and semimetals, every crystal of over 24 atoms, and those with Pr, Nd or a noble gas. Eleven electron barriers with those metals, seven of them Cr's, were then 0.77 eV off, or 0.43 without Cr on BN, which was 2.2 eV too low. Three more were stopped unfinished.", "properties": {"electron barrier": {"bar": "missed, with an error in a change of substrate of 0.63 eV, against a bar of 0.40 and 1.31 for predicting no change", "least_change_taken_as_resolved": "0.65 eV"}, "hole barrier": {"bar": "missed, with an error in a change of substrate of 0.80 eV, against a bar of 0.40 and 1.71 for predicting no change", "least_change_taken_as_resolved": "0.8 eV"}}, "failed": {"a barrier's change between two metals on one substrate": "an error of 0.44 eV, against a bar of 0.40 and 0.38 for predicting no change", "work of separation": "an error in a change of 1.04 J/m², against a bar of 0.45 and 0.54 for predicting no change"}}, "warnings": ["Nothing tests how far the two crystals would react in time, or whether this interface could be grown. Other faces, endings or oxygen contents can give very different values."], "caution": "Some of these results are doubtful; see the notes after them.", "substrate": {"formula": "ScPtSb", "space_group": "F-43m", "lattice_lengths_A": [6.338, 6.338, 6.338], "face": "(110)", "cells_in_the_ending": 1, "outer_planes_before_relaxing": "ScPtSb, ScPtSb at 2.2 Å", "on_the_relaxed_bare_face": "each element's outermost atom lies at a depth of 0.0 Å for Sb, 0.3 Å for Sc and 0.4 Å for Pt", "hse06_gap_eV": 0.78, "r2scan_rvv10_gap_without_spin_orbit_coupling_eV": 0.75, "spin_orbit_coupling_included": true, "bare_ionisation_energy_eV": 4.01, "bare_electron_affinity_eV": 3.23}, "film": {"formula": "YbHg", "space_group": "Pm-3m", "lattice_lengths_A": [3.637, 3.637, 3.637], "face": "(110)", "cells_in_the_ending": 1, "outer_planes_before_relaxing": "YbHg, YbHg at 2.6 Å", "on_the_relaxed_bare_face": "each element's outermost atom lies at a depth of 0.0 Å for Yb and 0.1 Å for Hg", "note": "The lattice lengths are the unstrained crystal's, and the bare levels the strained film's.", "bare_work_function_eV": 3.41}, "fit": "3 cells of YbHg(110) on 2 of ScPtSb(110), with [1-11] along [001], in 56.8 Å² and 90 atoms; the film is strained by +0.6% and +0.6% in the plane and −0.3% along its normal", "values": {"electron_barrier_eV": 0.84, "hole_barrier_eV": -0.06, "work_of_separation_J_per_m2": 1.91, "shortest_distance_across_A": 2.84, "interface_dipole_eV": -0.67}, "standard_errors": {"electron_barrier_eV": 0.06, "hole_barrier_eV": 0.06, "interface_dipole_eV": 0.06}, "definitions": {"electron_barrier_eV": "The substrate's conduction edge less the Fermi level.", "hole_barrier_eV": "The Fermi level less the substrate's valence edge.", "work_of_separation_J_per_m2": "The energy to part the interface into two relaxed slabs, with the film still strained.", "shortest_distance_across_A": "The shortest distance between an atom of the substrate and one of the film.", "interface_dipole_eV": "How far joining raises the film's levels against the substrate's, from where a common vacuum level puts them.", "standard_errors": "Rough allowances for tied endings, a field in a slab, charge in r²SCAN's bands or a semimetal's gap on the k-mesh. They aren't statistical, and leave out the method's own error."}, "search": ["the learned potential PET-MAD, with D3's dispersion, relaxed 32 placings, and has a work of separation of 1.84 J/m² for this one", "ScPtSb ends, before relaxing and in one cell of its face, in ScPtSb, ScPtSb at 2.2 Å", "YbHg ends, before relaxing and in one cell of its face, in YbHg, YbHg at 2.6 Å", "the potential has no spin, and was given Ca in place of Yb"], "other_endings": [], "bonding": "shortest distance across 2.84 Å (Hg–Pt, the film's atom first); contacts within 1.17 times their covalent radii and 0.7 Å of both atoms' shortest: Hg–Pt 3.5 per nm² at 2.84–2.91 Å, Yb–Pt 7.0 per nm² at 3.05–3.57 Å, Yb–Sb 7.0 per nm² at 3.05–3.74 Å, Hg–Sc 3.5 per nm² at 3.06–3.12 Å, Hg–Sb 1.8 per nm² at 3.06 Å, Yb–Sc 3.5 per nm² at 3.11–3.21 Å", "structure": {"cell_A": [[0.0, 6.338, 0.0], [-8.964, 0.0, 0.0], [0.0, 0.0, 48.0]], "symbols": "Sc Pt Sb Sc Pt Sb Sc Pt Sb Sc Pt Sb Sc Pt Sb Sc Pt Sb Sc Pt Sb Sc Pt Sb Sc Pt Sb Sc Pt Sb Sc Pt Sb Sc Pt Sb Sc Pt Sb Sc Pt Sb Sc Pt Sb Sc Pt Sb Sc Pt Sb Sc Pt Sb Sc Pt Sb Sc Pt Sb Yb Hg Yb Hg Yb Hg Yb Hg Yb Hg Yb Hg Yb Hg Yb Hg Yb Hg Yb Hg Yb Hg Yb Hg Yb Hg Yb Hg Yb Hg", "substrate_atoms": 60, "positions_from_the_learned_potential_A": [[-2.24, 3.08, 7.43], [-4.48, 1.5, 7.51], [-2.24, 6.24, 7.15], [-4.48, 6.32, 9.56], [-2.24, 4.74, 9.58], [-4.48, 3.18, 9.58], [-2.24, 3.17, 11.81], [-4.48, 1.58, 11.81], [-2.24, 0.0, 11.81], [-4.48, 0.0, 14.05], [-2.24, 4.75, 14.05], [-4.48, 3.17, 14.05], [-2.24, 3.17, 16.3], [-4.48, 1.58, 16.3], [-2.24, 0.0, 16.3], [-4.48, 0.0, 18.54], [-2.24, 4.75, 18.54], [-4.48, 3.17, 18.54], [-2.24, 3.17, 20.78], [-4.48, 1.58, 20.78], [-2.24, 0.0, 20.78], [-4.48, 6.33, 22.99], [-2.24, 4.76, 23.02], [-4.48, 3.18, 23.0], [-2.24, 3.2, 25.3], [-4.49, 1.55, 25.19], [-2.23, 6.33, 25.27], [-4.56, 6.21, 27.36], [-2.19, 4.9, 27.6], [-4.43, 3.08, 27.44], [-6.72, 3.08, 7.43], [-8.96, 1.5, 7.51], [-6.72, 6.24, 7.15], [-8.96, 6.32, 9.56], [-6.73, 4.74, 9.58], [-8.96, 3.18, 9.58], [-6.72, 3.17, 11.81], [0.0, 1.58, 11.81], [-6.72, 0.0, 11.81], [0.0, 0.0, 14.05], [-6.72, 4.75, 14.05], [0.0, 3.17, 14.05], [-6.72, 3.17, 16.3], [0.0, 1.58, 16.3], [-6.72, 0.0, 16.3], [0.0, 0.0, 18.54], [-6.72, 4.75, 18.54], [0.0, 3.17, 18.54], [-6.72, 3.17, 20.78], [0.0, 1.58, 20.78], [-6.72, 0.0, 20.78], [-0.0, 0.0, 23.01], [-6.73, 4.75, 23.01], [-0.0, 3.18, 23.01], [-6.72, 3.16, 25.26], [-0.0, 1.6, 25.23], [-6.73, 6.32, 25.23], [-8.9, 0.04, 27.42], [-6.77, 4.71, 27.51], [-0.02, 3.12, 27.53], [-0.21, 5.08, 40.85], [-0.21, 1.9, 40.68], [-7.68, 0.85, 38.06], [-1.7, 6.13, 38.19], [-0.21, 5.08, 35.43], [-0.21, 1.91, 35.43], [-7.65, 0.79, 32.81], [-1.77, 6.2, 32.71], [-0.28, 4.8, 30.17], [-8.87, 1.56, 30.23], [-3.2, 0.85, 40.85], [-3.2, 4.02, 40.68], [-1.7, 2.96, 38.06], [-4.69, 1.91, 38.19], [-3.2, 0.85, 35.43], [-3.2, 4.02, 35.43], [-1.71, 2.99, 32.81], [-4.65, 1.9, 32.57], [-2.83, 1.39, 29.71], [-3.34, 4.57, 30.18], [-6.19, 2.96, 40.85], [-6.19, 6.13, 40.68], [-4.69, 5.08, 38.06], [-7.68, 4.02, 38.19], [-6.19, 2.96, 35.43], [-6.19, 6.13, 35.43], [-4.72, 5.11, 32.77], [-7.63, 3.94, 32.74], [-6.2, 3.0, 29.94], [-6.21, 6.17, 30.0]], "relaxed_positions_A": [[-2.24, 3.08, 7.43], [-4.48, 1.5, 7.51], [-2.24, 6.24, 7.15], [-4.48, 6.32, 9.56], [-2.24, 4.74, 9.58], [-4.48, 3.18, 9.58], [-2.24, 3.17, 11.81], [-4.48, 1.58, 11.81], [-2.24, 0.0, 11.81], [-4.48, 0.0, 14.05], [-2.24, 4.75, 14.05], [-4.48, 3.17, 14.05], [-2.24, 3.17, 16.3], [-4.48, 1.58, 16.3], [-2.24, 0.0, 16.3], [-4.48, 0.0, 18.54], [-2.24, 4.75, 18.54], [-4.48, 3.17, 18.54], [-2.24, 3.17, 20.78], [-4.48, 1.58, 20.78], [-2.24, 0.0, 20.78], [-4.48, 6.32, 23.01], [-2.24, 4.76, 23.03], [-4.48, 3.17, 23.02], [-2.25, 3.21, 25.3], [-4.49, 1.55, 25.19], [-2.24, 6.35, 25.28], [-4.56, 6.23, 27.42], [-2.18, 4.96, 27.62], [-4.4, 3.07, 27.47], [-6.72, 3.08, 7.43], [-8.96, 1.5, 7.51], [-6.72, 6.24, 7.15], [-8.96, 6.32, 9.56], [-6.73, 4.74, 9.58], [-8.96, 3.18, 9.58], [-6.72, 3.17, 11.81], [0.0, 1.58, 11.81], [-6.72, 0.0, 11.81], [0.0, 0.0, 14.05], [-6.72, 4.75, 14.05], [0.0, 3.17, 14.05], [-6.72, 3.17, 16.3], [0.0, 1.58, 16.3], [-6.72, 0.0, 16.3], [0.0, 0.0, 18.54], [-6.72, 4.75, 18.54], [0.0, 3.17, 18.54], [-6.72, 3.17, 20.78], [0.0, 1.58, 20.78], [-6.72, 0.0, 20.78], [-0.0, -0.0, 23.02], [-6.73, 4.75, 23.02], [-0.0, 3.18, 23.01], [-6.72, 3.17, 25.28], [-0.0, 1.59, 25.21], [-6.74, 6.33, 25.25], [-8.9, 0.09, 27.48], [-6.78, 4.74, 27.52], [-0.04, 3.16, 27.51], [-0.19, 5.09, 40.68], [-0.19, 1.92, 40.51], [-7.66, 0.87, 37.9], [-1.68, 6.15, 38.02], [-0.19, 5.1, 35.26], [-0.19, 1.93, 35.26], [-7.65, 0.83, 32.7], [-1.71, 6.18, 32.67], [-0.22, 4.85, 30.15], [-8.95, 1.66, 30.18], [-3.18, 0.87, 40.68], [-3.18, 4.04, 40.51], [-1.68, 2.98, 37.9], [-4.67, 1.93, 38.02], [-3.18, 0.87, 35.26], [-3.18, 4.04, 35.26], [-1.69, 2.99, 32.71], [-4.66, 1.94, 32.56], [-2.94, 1.16, 29.89], [-3.24, 4.36, 30.18], [-6.16, 2.98, 40.68], [-6.16, 6.15, 40.51], [-4.67, 5.1, 37.9], [-7.65, 4.04, 38.02], [-6.16, 2.98, 35.26], [-6.16, 6.15, 35.26], [-4.7, 5.15, 32.67], [-7.6, 3.99, 32.63], [-6.18, 2.99, 29.95], [-6.23, 6.19, 29.99]], "largest_force_eV_per_A": 0.023}, "notes_on_the_results": {"known_limit": "Against measurements of liquid metals on crystals with a gap, this method's works of separation did worse than predicting no change. They are those of ideal, clean faces, and can be many times the measured ones, above all on diamond, SiC and nitrides. Our DFT code often warns that a k-mesh, which is shifted off Γ, lacks the crystal's symmetry. For 107 bulk crystals with that warning, the HSE06 gaps were within 0.1 eV of VASP's. Its effect on the slabs is untested. ", "warnings": ["Alone, the slab of ScPtSb has states deep in its gap, as a face that isn't fully reconstructed does. Its bare levels, the dipole and the work may therefore be far from a real surface's, and so may the line-up where the crystals hardly bond.", "A negative barrier's size isn't reliable, since the edges were corrected after the charge had settled, and the k-mesh misses the band's extremum. It means that there is little or no barrier, and that the other is about the gap."]}, "run_times": ["structure search with the learned potential PET-MAD and D3 (90 atoms): 149 s on 16 vCPUs (AMD EPYC).", "r²SCAN+rVV10 potentials and edges of a bulk crystal in our DFT code (3 atoms): 5 s on 16 vCPUs (AMD EPYC).", "HSE06 band edges of a bulk crystal in our DFT code (3 atoms): 10 s on 16 vCPUs (AMD EPYC).", "r²SCAN+rVV10 relaxation of a slab in our DFT code, 2 runs (30 to 90 atoms): 246 to 2,737 s each on 16 vCPUs (AMD EPYC).", "r²SCAN+rVV10 single point of a slab in our DFT code, 2 runs (30 to 90 atoms): 289 to 3,401 s each on 16 vCPUs (AMD EPYC).", "r²SCAN+rVV10 relaxation of a slab in our DFT code (60 atoms): 98 s on 16 vCPUs (Intel Xeon).", "r²SCAN+rVV10 single point of a slab in our DFT code (60 atoms): 71 s on 16 vCPUs (AMD EPYC)."]}